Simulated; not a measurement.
{"series": "Competing phases: Ruddlesden–Popper Sr₂MO₄, stress-free", "what_changes": "M", "about": "These values are gathered from the members' own records, and the series may have further members that aren't given here. A pair of members is compared in the methods that have both. The methods disagree on it if two put it in opposite orders, each by more than any stated margin, and it's otherwise too close to tell if one is within that margin. Signs are counted likewise. A percentage is null where the mean size is within the margin. Agreement between methods doesn't show that they're right.", "quantities": [{"quantity": "its energy over the compounds into which it could split, in meV per formula unit", "methods_and_checks": ["DFT in VASP at 0 K, in small ordered cells, from structures that the learned potential PET-MAD proposed. Each functional has its own relaxations, but for HSE06, which is on the r²SCAN+rVV10 structures. For such cells it has no check against measurements."], "members": [{"member": "Hf", "r²SCAN+rVV10": 113.3, "PBEsol": 67.2, "LDA": 112.2, "HSE06": 46.8}, {"member": "Sn", "r²SCAN+rVV10": -103.6, "PBEsol": -136.1, "LDA": -92.9, "HSE06": -157.4}, {"member": "Ti", "r²SCAN+rVV10": -187.3, "PBEsol": -196.2, "LDA": -190.1, "HSE06": -207.7}, {"member": "Zr", "r²SCAN+rVV10": 139.7, "PBEsol": 83.4, "LDA": 133.6, "HSE06": 64.6}], "agreement": {"margin": 1.5, "all methods": {"on_each_member's_sign": {"agree": 4, "disagree": 0}, "on_each_pair's_order": {"agree": 6, "disagree": 0}}, "PBEsol against r²SCAN+rVV10": {"on_each_member's_sign": {"agree": 4, "disagree": 0}, "on_each_pair's_order": {"agree": 6, "disagree": 0}, "mean_difference": -35.9, "mean_absolute_difference_as_percent_of_the_mean_size": 26.4, "mean_absolute_difference_in_changes_between_members_as_percent_of_their_mean_size": 13.0}, "LDA against r²SCAN+rVV10": {"on_each_member's_sign": {"agree": 4, "disagree": 0}, "on_each_pair's_order": {"agree": 6, "disagree": 0}, "mean_difference": 0.175, "mean_absolute_difference_as_percent_of_the_mean_size": 3.8, "mean_absolute_difference_in_changes_between_members_as_percent_of_their_mean_size": 4.3}, "HSE06 against r²SCAN+rVV10": {"on_each_member's_sign": {"agree": 4, "disagree": 0}, "on_each_pair's_order": {"agree": 6, "disagree": 0}, "mean_difference": -53.9, "mean_absolute_difference_as_percent_of_the_mean_size": 39.7, "mean_absolute_difference_in_changes_between_members_as_percent_of_their_mean_size": 14.8}}}]}